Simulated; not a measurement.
{"series": "N in elemental metals, at vacancies", "what_changes": "the host", "about": "These values are gathered from the members' own records, and the series may have further members that aren't given here. A pair of members is compared in the methods that have both. The methods disagree on it if two put it in opposite orders, each by more than any stated margin, and it's otherwise too close to tell if one is within that margin. Signs are counted likewise. A percentage is null where the mean size is within the margin. Agreement between methods doesn't show that they're right.", "quantities": [{"quantity": "the static solution energy from the guest's element, with the removed atom going to its own pure element, in eV", "methods_and_checks": [{"for": ["Al", "Ti", "V", "Cu", "Zr", "Nb", "Mo", "Ru", "Rh", "Pd", "Ag", "Hf", "Ta", "β-Ta", "W", "β-W", "Re", "Os", "Ir", "Pt", "Au"], "about": "The guest's element is taken as N₂ gas. Calculated in VASP, in an ideal crystal, at r²SCAN's structures, which began from learned potentials' searches. The other methods are single points. A check against measurements of B, C, N or O in metals missed our marks for the heats of solution."}, {"for": ["Fe", "Co", "fcc Co", "Ni"], "about": "The guest's element is taken as N₂ gas. Calculated in VASP, in an ideal crystal, at RPBE's structures, which began from learned potentials' searches. The other methods are single points. A check against measurements of B, C, N or O in metals missed our marks for the heats of solution."}], "members": [{"member": "Al", "note": "The guest is hardly bound, or repelled, at the places tried near that vacancy, and one further off may bind it more. Its own record lists a doubt.", "r²SCAN": -0.04, "r²SCAN+rVV10": -0.08, "PBEsol": -0.11, "RPBE": 0.26}, {"member": "Ti", "note": "The guest is hardly bound, or repelled, at the places tried near that vacancy, and one further off may bind it more.", "r²SCAN": -1.77, "r²SCAN+rVV10": -1.82, "PBEsol": -1.84, "RPBE": -1.22}, {"member": "V", "note": "The guest is hardly bound, or repelled, at the places tried near that vacancy, and one further off may bind it more. Its own record lists a doubt.", "r²SCAN": -0.52, "r²SCAN+rVV10": -0.57, "PBEsol": -0.58, "RPBE": -0.03}, {"member": "Fe", "RPBE": 1.62, "r²SCAN": 1.38, "PBEsol": 1.22}, {"member": "Co", "RPBE": 2.2, "r²SCAN": 2.04, "PBEsol": 1.71}, {"member": "fcc Co", "RPBE": 2.0, "r²SCAN": 2.23, "PBEsol": 1.3}, {"member": "Ni", "RPBE": 2.08, "r²SCAN": 2.16, "PBEsol": 1.64}, {"member": "Cu", "r²SCAN": 2.76, "r²SCAN+rVV10": 2.76, "PBEsol": 2.74, "RPBE": 3.01}, {"member": "Zr", "note": "The guest is hardly bound, or repelled, at the places tried near that vacancy, and one further off may bind it more.", "r²SCAN": -1.33, "r²SCAN+rVV10": -1.35, "PBEsol": -1.32, "RPBE": -0.85}, {"member": "Nb", "r²SCAN": -0.29, "r²SCAN+rVV10": -0.33, "PBEsol": -0.16, "RPBE": 0.3}, {"member": "Mo", "r²SCAN": 1.68, "r²SCAN+rVV10": 1.64, "PBEsol": 1.32, "RPBE": 1.88}, {"member": "Ru", "r²SCAN": 3.4, "r²SCAN+rVV10": 3.39, "PBEsol": 3.34, "RPBE": 3.57}, {"member": "Rh", "r²SCAN": 2.66, "r²SCAN+rVV10": 2.73, "PBEsol": 2.71, "RPBE": 2.84}, {"member": "Pd", "note": "Its own record lists a doubt.", "r²SCAN": 2.14, "r²SCAN+rVV10": 2.19, "PBEsol": 2.16, "RPBE": 2.35}, {"member": "Ag", "note": "The guest is hardly bound, or repelled, at the places tried near that vacancy, and one further off may bind it more.", "r²SCAN": 3.89, "r²SCAN+rVV10": 3.89, "PBEsol": 3.73, "RPBE": 4.03}, {"member": "Hf", "note": "The guest is hardly bound, or repelled, at the places tried near that vacancy, and one further off may bind it more.", "r²SCAN": -1.26, "r²SCAN+rVV10": -1.28, "PBEsol": -1.24, "RPBE": -0.75}, {"member": "Ta", "r²SCAN": -0.18, "r²SCAN+rVV10": -0.22, "PBEsol": 0.06, "RPBE": 0.4}, {"member": "β-Ta", "note": "Ta has 5 kinds of site, and its lowest vacancy found is on the Wyckoff site 8i with or without the guest.", "r²SCAN": 0.48, "r²SCAN+rVV10": 0.44, "PBEsol": 0.36, "RPBE": 0.96}, {"member": "W", "r²SCAN": 2.45, "r²SCAN+rVV10": 2.41, "PBEsol": 2.0, "RPBE": 2.57}, {"member": "β-W", "note": "W has 2 kinds of site, and its lowest vacancy found is on the Wyckoff site 6c with or without the guest.", "r²SCAN": 3.3, "r²SCAN+rVV10": 3.25, "PBEsol": 2.97, "RPBE": 3.45}, {"member": "Re", "r²SCAN": 2.42, "r²SCAN+rVV10": 2.45, "PBEsol": 2.45, "RPBE": 2.79}, {"member": "Os", "r²SCAN": 4.41, "r²SCAN+rVV10": 4.42, "PBEsol": 4.31, "RPBE": 4.51}, {"member": "Ir", "r²SCAN": 3.78, "r²SCAN+rVV10": 3.78, "PBEsol": 3.68, "RPBE": 3.85}, {"member": "Pt", "note": "The guest is hardly bound, or repelled, at the places tried near that vacancy, and one further off may bind it more. Its own record lists a doubt.", "r²SCAN": 2.46, "r²SCAN+rVV10": 2.55, "PBEsol": 2.71, "RPBE": 2.75}, {"member": "Au", "r²SCAN": 4.18, "r²SCAN+rVV10": 4.18, "PBEsol": 4.01, "RPBE": 4.25}], "agreement": {"margin": 0.03, "all methods": {"on_each_member's_sign": {"agree": 21, "disagree": 3, "too_close_to_tell": 1}, "on_each_pair's_order": {"agree": 285, "disagree": 8, "too_close_to_tell": 7}}, "PBEsol against r²SCAN": {"on_each_member's_sign": {"agree": 24, "disagree": 1}, "on_each_pair's_order": {"agree": 287, "disagree": 6, "too_close_to_tell": 7}, "mean_difference": -0.13, "mean_absolute_difference_as_percent_of_the_mean_size": 8.9, "mean_absolute_difference_in_changes_between_members_as_percent_of_their_mean_size": 12.8}, "RPBE against r²SCAN": {"on_each_member's_sign": {"agree": 21, "disagree": 3, "too_close_to_tell": 1}, "on_each_pair's_order": {"agree": 290, "disagree": 7, "too_close_to_tell": 3}, "mean_difference": 0.256, "mean_absolute_difference_as_percent_of_the_mean_size": 13.2, "mean_absolute_difference_in_changes_between_members_as_percent_of_their_mean_size": 11.4}, "r²SCAN+rVV10 against r²SCAN": {"on_each_member's_sign": {"agree": 21, "disagree": 0}, "on_each_pair's_order": {"agree": 207, "disagree": 0, "too_close_to_tell": 3}, "mean_difference": -0.00905, "mean_absolute_difference_as_percent_of_the_mean_size": 1.5, "mean_absolute_difference_in_changes_between_members_as_percent_of_their_mean_size": 1.9}}}, {"quantity": "the static binding energy of an interstitial guest to the vacancy, positive where they attract, in eV", "methods_and_checks": [{"for": ["Al", "Ti", "V", "Cu", "Zr", "Nb", "Mo", "Ru", "Rh", "Pd", "Ag", "Hf", "Ta", "β-Ta", "W", "β-W", "Re", "Os", "Ir", "Pt", "Au"], "about": "Calculated in VASP, in an ideal crystal, at r²SCAN's structures, which began from learned potentials' searches. The other methods are single points. A check against measurements of B, C, N or O in metals missed our marks for the heats of solution."}, {"for": ["Fe", "Co", "fcc Co", "Ni"], "about": "Calculated in VASP, in an ideal crystal, at RPBE's structures, which began from learned potentials' searches. The other methods are single points. A check against measurements of B, C, N or O in metals missed our marks for the heats of solution."}], "members": [{"member": "Al", "note": "The guest is hardly bound, or repelled, at the places tried near that vacancy, and one further off may bind it more. Its own record lists a doubt.", "r²SCAN": 0.0, "r²SCAN+rVV10": -0.01, "PBEsol": -0.04, "RPBE": -0.03}, {"member": "Ti", "note": "The guest is hardly bound, or repelled, at the places tried near that vacancy, and one further off may bind it more.", "r²SCAN": -0.13, "r²SCAN+rVV10": -0.13, "PBEsol": -0.11, "RPBE": -0.12}, {"member": "V", "note": "The guest is hardly bound, or repelled, at the places tried near that vacancy, and one further off may bind it more. Its own record lists a doubt.", "r²SCAN": -0.15, "r²SCAN+rVV10": -0.14, "PBEsol": -0.08, "RPBE": -0.05}, {"member": "Fe", "RPBE": 0.71, "r²SCAN": 0.38, "PBEsol": 1.19}, {"member": "Co", "RPBE": 0.48, "r²SCAN": 0.5, "PBEsol": 0.54}, {"member": "fcc Co", "RPBE": 0.42, "r²SCAN": 0.62, "PBEsol": 0.42}, {"member": "Ni", "RPBE": 0.39, "r²SCAN": 0.51, "PBEsol": 0.39}, {"member": "Cu", "r²SCAN": 0.36, "r²SCAN+rVV10": 0.4, "PBEsol": 0.39, "RPBE": 0.3}, {"member": "Zr", "note": "The guest is hardly bound, or repelled, at the places tried near that vacancy, and one further off may bind it more.", "r²SCAN": -0.53, "r²SCAN+rVV10": -0.55, "PBEsol": -0.55, "RPBE": -0.45}, {"member": "Nb", "r²SCAN": 0.29, "r²SCAN+rVV10": 0.31, "PBEsol": 0.3, "RPBE": 0.26}, {"member": "Mo", "r²SCAN": 1.98, "r²SCAN+rVV10": 2.05, "PBEsol": 1.94, "RPBE": 1.84}, {"member": "Ru", "r²SCAN": 1.23, "r²SCAN+rVV10": 1.3, "PBEsol": 1.27, "RPBE": 1.17}, {"member": "Rh", "r²SCAN": 0.9, "r²SCAN+rVV10": 0.93, "PBEsol": 0.97, "RPBE": 0.83}, {"member": "Pd", "note": "Its own record lists a doubt.", "r²SCAN": 0.34, "r²SCAN+rVV10": 0.35, "PBEsol": 0.39, "RPBE": 0.33}, {"member": "Ag", "note": "The guest is hardly bound, or repelled, at the places tried near that vacancy, and one further off may bind it more.", "r²SCAN": 0.09, "r²SCAN+rVV10": 0.11, "PBEsol": 0.14, "RPBE": 0.08}, {"member": "Hf", "note": "The guest is hardly bound, or repelled, at the places tried near that vacancy, and one further off may bind it more.", "r²SCAN": -0.5, "r²SCAN+rVV10": -0.52, "PBEsol": -0.53, "RPBE": -0.41}, {"member": "Ta", "r²SCAN": 0.32, "r²SCAN+rVV10": 0.33, "PBEsol": 0.38, "RPBE": 0.3}, {"member": "β-Ta", "note": "Ta has 5 kinds of site, and its lowest vacancy found is on the Wyckoff site 8i with or without the guest.", "r²SCAN": 0.66, "r²SCAN+rVV10": 0.66, "PBEsol": 0.61, "RPBE": 0.55}, {"member": "W", "r²SCAN": 2.62, "r²SCAN+rVV10": 2.69, "PBEsol": 2.56, "RPBE": 2.45}, {"member": "β-W", "note": "W has 2 kinds of site, and its lowest vacancy found is on the Wyckoff site 6c with or without the guest.", "r²SCAN": 1.15, "r²SCAN+rVV10": 1.22, "PBEsol": 1.14, "RPBE": 1.06}, {"member": "Re", "r²SCAN": 0.98, "r²SCAN+rVV10": 0.99, "PBEsol": 1.01, "RPBE": 1.0}, {"member": "Os", "r²SCAN": 2.19, "r²SCAN+rVV10": 2.29, "PBEsol": 2.3, "RPBE": 2.09}, {"member": "Ir", "r²SCAN": 0.81, "r²SCAN+rVV10": 0.92, "PBEsol": 0.99, "RPBE": 0.75}, {"member": "Pt", "note": "The guest is hardly bound, or repelled, at the places tried near that vacancy, and one further off may bind it more. Its own record lists a doubt.", "r²SCAN": 0.1, "r²SCAN+rVV10": 0.11, "PBEsol": 0.12, "RPBE": 0.07}, {"member": "Au", "r²SCAN": 0.11, "r²SCAN+rVV10": 0.19, "PBEsol": 0.27, "RPBE": 0.08}], "agreement": {"margin": 0.03, "all methods": {"on_each_member's_sign": {"agree": 24, "disagree": 0, "too_close_to_tell": 1}, "on_each_pair's_order": {"agree": 270, "disagree": 9, "too_close_to_tell": 21}}, "PBEsol against r²SCAN": {"on_each_member's_sign": {"agree": 24, "disagree": 0, "too_close_to_tell": 1}, "on_each_pair's_order": {"agree": 271, "disagree": 9, "too_close_to_tell": 20}, "mean_difference": 0.0472, "mean_absolute_difference_as_percent_of_the_mean_size": 13.3, "mean_absolute_difference_in_changes_between_members_as_percent_of_their_mean_size": 17.2}, "RPBE against r²SCAN": {"on_each_member's_sign": {"agree": 24, "disagree": 0, "too_close_to_tell": 1}, "on_each_pair's_order": {"agree": 282, "disagree": 5, "too_close_to_tell": 13}, "mean_difference": -0.0292, "mean_absolute_difference_as_percent_of_the_mean_size": 11.4, "mean_absolute_difference_in_changes_between_members_as_percent_of_their_mean_size": 12.8}, "r²SCAN+rVV10 against r²SCAN": {"on_each_member's_sign": {"agree": 20, "disagree": 0, "too_close_to_tell": 1}, "on_each_pair's_order": {"agree": 201, "disagree": 0, "too_close_to_tell": 9}, "mean_difference": 0.0324, "mean_absolute_difference_as_percent_of_the_mean_size": 5.1, "mean_absolute_difference_in_changes_between_members_as_percent_of_their_mean_size": 4.7}}}]}